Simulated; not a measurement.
{"formula": "AgCd2GaTe4", "space_group": "I-42m", "property": "Raman spectrum", "method": {"name": "harmonic modes at Γ, from force constants by displacements in r²SCAN+rVV10, and Born charges and Raman tensors by perturbation theory in r²SCAN, with Placzek's formula for a powder's areas at 532 nm and 300 K, off resonance", "program": "The DFT code, with our own scripts for the modes, their symmetries and their areas", "known_error": "In our tests on 40 insulators, half of 110 measured Raman lines were met within 1.4%, and nine in ten within 7%; the line of largest area was the one that is measured strongest in 8 of 10 crystals (whose spectra we took from memory), and no efficiency was set against a measured one."}, "notes": ["Strongest means of largest area. Widths aren't calculated, and a narrow line may stand taller.", "Only a few kinds of bond are examined in naming a mode's motion, so it may also stretch others.", "The values leave out spin–orbit coupling.", "The remaining notes are on the crystal's structure and ground state.", "r²SCAN+rVV10 puts Cu's and Ag's filled d levels too high, so such a compound's gap is typically 0.6 to 1.1 eV too narrow, and can close.", "With spin–orbit coupling a gap in r²SCAN+rVV10 is usually too narrow, so it needn't be nearer the real one than the gap without."], "caution": "Some of these results are doubtful; see the notes after them.", "values": {"lines_allowed_by_symmetry": 14, "strongest_line_cm-1": 123, "strongest_line_percent_of_area": 48, "strongest_line_efficiency_1e-9_per_cm_per_sr": 3900, "total_efficiency_1e-9_per_cm_per_sr": 8300, "lines": [{"frequency_cm-1": 30, "symmetry": "E", "area_percent_of_strongest": null, "kinetic_energy_and_motion": "Te 40%, Ag 31%, Cd 27%"}, {"frequency_cm-1": 45, "symmetry": "B1", "area_percent_of_strongest": null, "kinetic_energy_and_motion": "Cd 67%, Te 33%"}, {"frequency_cm-1": 51, "symmetry": "B2", "area_percent_of_strongest": 7, "kinetic_energy_and_motion": "Ag 54%, Te 29%"}, {"frequency_cm-1": 57, "symmetry": "E", "area_percent_of_strongest": "<1", "kinetic_energy_and_motion": "Te 43%, Cd 42%"}, {"frequency_cm-1": 112, "symmetry": "E", "area_percent_of_strongest": 9, "kinetic_energy_and_motion": "Ag 48%, Cd 28%, Te 19%; stretches Ag–Te"}, {"frequency_cm-1": 123, "symmetry": "A1", "area_percent_of_strongest": 100, "kinetic_energy_and_motion": "Te 100%"}, {"frequency_cm-1": 124, "symmetry": "B2", "area_percent_of_strongest": 18, "kinetic_energy_and_motion": "Te 51%, Ag 33%; stretches Ag–Te"}, {"frequency_cm-1": 139, "symmetry": "B2", "area_percent_of_strongest": 3, "kinetic_energy_and_motion": "Cd 66%, Te 32%"}, {"frequency_cm-1": 140, "symmetry": "A1", "area_percent_of_strongest": 49, "kinetic_energy_and_motion": "Te 100%"}, {"frequency_cm-1": 146, "symmetry": "E", "area_percent_of_strongest": 15, "kinetic_energy_and_motion": "Te 55%, Cd 37%"}, {"frequency_cm-1": 149, "symmetry": "E", "area_percent_of_strongest": 4, "kinetic_energy_and_motion": "Te 57%, Cd 42%"}, {"frequency_cm-1": 163, "symmetry": "B1", "area_percent_of_strongest": 1, "kinetic_energy_and_motion": "Te 67%, Cd 33%"}, {"frequency_cm-1": 197, "symmetry": "B2", "area_percent_of_strongest": 2, "kinetic_energy_and_motion": "Ga 68%, Te 32%; stretches Ga–Te"}, {"frequency_cm-1": 199, "symmetry": "E", "area_percent_of_strongest": "<1", "kinetic_energy_and_motion": "Ga 70%, Te 30%; stretches Ga–Te"}], "optical_modes_by_where_symmetry_allows_them": {"Raman": "2A1 + 2B1", "Raman and infrared": "4B2 + 6E", "neither Raman nor infrared": "A2"}, "mean_electronic_permittivity": 8.51}, "structure": {"cell": {"a": 6.424, "c": 12.54}, "sites": [["Ag", "2a", 0, 0, 0], ["Cd", "4d", 0, 0.5, 0.25], ["Ga", "2b", 0, 0, 0.5], ["Te", "8i", 0.2396, 0.2396, 0.3823]], "relaxed_in": "r²SCAN+rVV10", "starting_structure": "a guess, made by putting other elements into another crystal's structure, and relaxing or resizing it with learned potentials"}, "ground_state": {"method": "r²SCAN+rVV10", "program": "dft", "energy_above_hull_meV_per_atom": 6, "magnetic_order": "none"}, "notes_on_the_results": {"notes": ["Its lines under 50 cm⁻¹ aren't counted among the strongest, in the shares or in the efficiencies. They lie close to the laser's own line, and their areas go nearly as the inverse square of an unsure frequency. As calculated, and in percent of the strongest line above 50 cm⁻¹, those areas are 8 at 30 and 2 at 45 cm⁻¹.", "In the vibration at 123 cm⁻¹, with the largest move of an atom taken as 0.1 Å, the first-order changes of length include +0.03 Å for Ga–Te (2.63 Å long), −0.10 Å for Ag–Te (2.79 Å long) and +0.03 Å for Cd–Te (2.81 Å long).", "With a least direct gap of only 0.96 eV in r²SCAN+rVV10, the Raman strengths are rough, and in our test a gap of 1.2 eV gave ZnO the wrong strongest line. They grow fast as a gap narrows, so any error in the gap shows in them, and a laser of 2.33 eV that is near the real gap, or above it, gives other strengths, by resonance.", "Polar modes are given at their transverse frequencies, with only the Raman area that is scattered within about 15 cm⁻¹ of those. Their longitudinal and oblique waves scatter at other frequencies, up to 210 cm⁻¹, and are left out of the lines, the total and the shares.", "A separate calculation of its harmonic spectrum, by frozen waves, found no imaginary mode at its own wavevectors."]}, "run_times": {"this_property": ["r²SCAN+rVV10 finite-difference Γ-point phonons with their ground state (8 atoms, 5×5×5 k-mesh): 60 s on 16 vCPUs (AMD EPYC).", "r²SCAN DFPT permittivity and Born charges with their ground state (8 atoms, 5×5×5 k-mesh, 10×10×10 k-mesh for the density and further k-points of its own for the field's response): 1.9 min on 16 vCPUs (AMD EPYC).", "r²SCAN DFPT Raman tensors and χ⁽²⁾ with their ground state (8 atoms, 4×4×4 k-mesh, 10×10×10 k-mesh for the density and further k-points of its own for the field's response): 17 min on 16 vCPUs (AMD EPYC).", "Together these used 5.2 vCPU-hours."]}}